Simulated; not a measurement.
{"material": "P6₃/mmc InGaO₃(0001) on R-3 La₄Ti₃O₁₂(0001)", "family": "junctions of semiconductors and insulators", "design": {"substrate": "La4Ti3O12", "film": "InGaO3", "fit": 1}, "method": "One abrupt interface between two stoichiometric slabs in vacuum, at 0 K, with the film strained to the substrate. Indices are on the axes of each space group's standard setting. Each crystal was relaxed beforehand in r²SCAN+rVV10 in VASP. The learned potential PET-MAD ranked its faces and endings, and with D3 chose the arrangement, and but for magnetic metals and some other magnets set the film's thinning and inner displacements and each slab's far face, which DFT holds as they are. r²SCAN+rVV10 in our DFT code (PAW, 480 eV, dipole correction) relaxed up to 6 Å on each side of the interface, and the same atoms of each slab alone, for up to three pairs of endings. The values are those of the pair with the highest work of separation less the cost of its two cuts, which is the potential's less what the bare slabs gain in DFT. Band edges are those of the unstrained bulk crystals in HSE06, plus any spin–orbit shift from r²SCAN in VASP, lined up by the atoms' potentials in each slab's middle, and followed to the interface along any field there.", "check_against_measurements": {"summary": "The valence offsets were compared with published measurements on 103 pairs, whatever face was measured, and the conduction offsets on 40, many of them derived from measured gaps. They were 0.91 and 0.93 eV off (root mean square). Half of the valence offsets were within 0.38 eV, but 19 missed by over 1 eV, and the worst by 3.9 eV. Sorted afterwards, those with a face that is said to be made neutral by a partly filled plane, or with a warning of a field, did no better than predicting no change, and those with a gap of over 6 eV were about 1.2 eV off. The work and the dipole are unchecked. About a fifth of the library was added after this comparison: most of its magnets, ordered alloys and semimetals, every crystal of over 24 atoms, and those with Pr, Nd or a noble gas.", "properties": {"valence offset": {"bar": "missed, with a mean error in a change of 0.92 eV, against a bar of 0.35 and 1.76 for predicting no change", "least_change_taken_as_resolved": "0.95 eV"}, "conduction offset": {"bar": "missed, with a mean error in a change of 0.70 eV, against a bar of 0.35 and 1.42 for predicting no change", "least_change_taken_as_resolved": "0.95 eV"}}}, "known_limit": "Our DFT code often warns that a k-mesh, which is shifted off Γ, lacks the crystal's symmetry. For 107 bulk crystals with that warning, the HSE06 gaps were within 0.1 eV of VASP's. Its effect on the slabs is untested.", "warnings": ["Nothing tests how far the two crystals would react in time, or whether this interface could be grown. Other faces, endings or oxygen contents can give very different values."], "caution": "Some of these results are doubtful; see the notes after them.", "substrate": {"formula": "La4Ti3O12", "space_group": "R-3", "lattice_lengths_A": [5.55, 5.55, 26.082], "face": "(0001)", "cells_in_the_ending": 1, "outer_planes_before_relaxing": "La, O₃ at 0.3 Å, Ti at 1.1 Å, LaO₃ at 2.4 Å", "on_the_relaxed_bare_face": "each element's outermost atom lies at a depth of 0.0 Å for La, 0.0 Å for O and 0.8 Å for Ti", "hse06_gap_eV": 4.5, "r2scan_rvv10_gap_without_spin_orbit_coupling_eV": 3.38, "spin_orbit_coupling_included": true, "bare_ionisation_energy_eV": 6.14, "bare_electron_affinity_eV": 1.64}, "film": {"formula": "InGaO3", "space_group": "P6_3/mmc", "lattice_lengths_A": [3.322, 3.322, 12.027], "face": "(0001)", "cells_in_the_ending": 2, "outer_planes_before_relaxing": "GaO, O₂ at 2.0 Å", "on_the_relaxed_bare_face": "each element's outermost atom lies at a depth of 0.0 Å for O, 0.8 Å for Ga and 3.3 Å for In", "note": "The lattice lengths are the unstrained crystal's, and the bare levels the strained film's.", "hse06_gap_eV": 3.3, "r2scan_rvv10_gap_without_spin_orbit_coupling_eV": 2.19, "spin_orbit_coupling_included": true, "bare_ionisation_energy_eV": 10.05, "bare_electron_affinity_eV": 6.76}, "fit": "6 cells of InGaO₃(0001) on 2 of La₄Ti₃O₁₂(0001), with [01-10] along [1-210], in 53.3 Å² and 204 atoms; the film is strained by −3.5% and −3.5% in the plane and +3.2% along its normal", "values": {"valence_offset_eV": -3.27, "conduction_offset_eV": -4.46, "work_of_separation_J_per_m2": 0.44, "shortest_distance_across_A": 2.68, "interface_dipole_eV": 0.65, "alignment": "staggered (type II), with the lower conduction edge in InGaO₃ and the higher valence edge in La₄Ti₃O₁₂"}, "standard_errors": {"valence_offset_eV": 0.2, "conduction_offset_eV": 0.2, "interface_dipole_eV": 0.2}, "definitions": {"valence_offset_eV": "The film's valence edge less the substrate's.", "conduction_offset_eV": "The film's conduction edge less the substrate's.", "work_of_separation_J_per_m2": "The energy to part the interface into two relaxed slabs, with the film still strained.", "shortest_distance_across_A": "The shortest distance between an atom of the substrate and one of the film.", "interface_dipole_eV": "How far joining raises the film's levels against the substrate's, from where a common vacuum level puts them.", "standard_errors": "Rough allowances for tied endings, a field in a slab, charge in r²SCAN's bands or a semimetal's gap on the k-mesh. They aren't statistical, and leave out the method's own error."}, "search": ["the learned potential PET-MAD, with D3's dispersion, relaxed 32 placings, and has a work of separation of 0.95 J/m² for this one", "La₄Ti₃O₁₂ ends, before relaxing and in one cell of its face, in La, O₃ at 0.3 Å, Ti at 1.1 Å, LaO₃ at 2.4 Å", "InGaO₃(0001) is made neutral by a partly filled outer plane, and ends, before relaxing and in 2 cells of its face, in GaO, O₂ at 2.0 Å"], "other_endings": [], "bonding": "shortest distance across 2.68 Å (O–La, the film's atom first); contacts within 1.17 times their covalent radii and 0.7 Å of both atoms' shortest: O–La 5.6 per nm² at 2.68–2.88 Å, Ga–La 1.9 per nm² at 3.40 Å", "structure": {"cell_A": [[5.55, 0.0, 0.0], [0.0, 9.612, 0.0], [0.0, 0.0, 60.48]], "symbols": "La O O O Ti La O O O Ti O O O La Ti O O O La La O O O Ti La O O O Ti O O O La Ti O O O La La O O O Ti La O O O Ti O O O La Ti O O O La La O O O Ti La O O O Ti O O O La Ti O O O La La O O O Ti La O O O Ti O O O La Ti O O O La La O O O Ti La O O O Ti O O O La Ti O O O La Ga O O O In In O O Ga O Ga O O O In In O O Ga O Ga O O O In In O O O Ga Ga O O O In In O O Ga O Ga O O O In In O O Ga O Ga O O O In In O O O Ga Ga O O O In In O O Ga O Ga O O O In In O O Ga O Ga O O O In In O O O Ga", "substrate_atoms": 114, "positions_from_the_learned_potential_A": [[5.55, 3.21, 7.34], [3.93, 0.42, 7.37], [1.17, 1.2, 7.37], [3.22, 3.19, 7.37], [2.77, 1.6, 8.15], [2.77, 4.81, 9.28], [1.53, 2.73, 9.49], [4.36, 2.11, 9.49], [5.19, 4.77, 9.48], [0.0, 3.2, 10.63], [4.01, 3.71, 11.68], [1.22, 4.29, 11.67], [0.34, 1.61, 11.68], [2.77, 1.6, 11.78], [2.77, 4.81, 12.96], [4.31, 1.14, 13.78], [1.6, 0.5, 13.78], [2.41, 3.17, 13.78], [0.0, 3.2, 14.08], [2.77, 1.6, 15.78], [4.01, 3.67, 16.08], [1.17, 4.3, 16.08], [0.37, 1.64, 16.08], [0.0, 0.0, 16.9], [5.55, 3.2, 18.08], [4.32, 1.08, 18.2], [1.55, 0.52, 18.2], [2.45, 3.2, 18.2], [2.77, 1.6, 19.28], [1.23, 2.12, 20.35], [4.0, 2.68, 20.35], [3.1, 0.0, 20.35], [0.0, 0.0, 20.47], [5.55, 3.2, 21.66], [4.31, 4.34, 22.47], [1.6, 3.71, 22.47], [5.18, 1.57, 22.47], [2.77, 1.6, 22.77], [2.77, 4.81, 24.47], [1.24, 2.07, 24.77], [3.95, 2.7, 24.77], [3.14, 0.04, 24.77], [0.0, 3.2, 25.59], [2.78, 1.6, 26.79], [4.32, 4.31, 26.83], [1.56, 3.72, 26.85], [5.22, 1.59, 26.83], [5.55, 0.0, 27.96], [3.95, 0.51, 28.95], [1.18, 1.1, 29.02], [3.17, 3.2, 28.99], [0.01, 3.19, 29.3], [2.83, 1.6, 30.35], [1.67, 2.81, 31.12], [4.43, 1.94, 31.14], [5.03, 4.83, 31.15], [0.11, 9.57, 31.48], [2.77, 8.02, 7.34], [1.16, 5.23, 7.37], [3.95, 6.0, 7.37], [0.45, 8.0, 7.37], [5.55, 6.41, 8.15], [5.55, 0.0, 9.28], [4.31, 7.53, 9.49], [1.59, 6.92, 9.49], [2.42, 9.57, 9.48], [2.78, 8.01, 10.63], [1.23, 8.52, 11.68], [3.99, 9.1, 11.67], [3.11, 6.42, 11.68], [0.0, 6.41, 11.78], [5.55, 9.61, 12.96], [1.54, 5.94, 13.78], [4.38, 5.31, 13.78], [5.18, 7.97, 13.78], [2.77, 8.01, 14.08], [-0.0, 6.41, 15.78], [1.24, 8.48, 16.08], [3.95, 9.11, 16.08], [3.14, 6.44, 16.08], [2.77, 4.81, 16.9], [2.77, 8.01, 18.08], [1.55, 5.89, 18.2], [4.32, 5.33, 18.2], [5.23, 8.01, 18.2], [-0.0, 6.41, 19.28], [4.0, 6.93, 20.35], [1.23, 7.49, 20.35], [0.32, 4.81, 20.35], [2.77, 4.81, 20.47], [2.77, 8.01, 21.66], [1.54, 9.15, 22.47], [4.38, 8.51, 22.47], [2.41, 6.37, 22.47], [-0.0, 6.41, 22.77], [-0.0, 9.61, 24.47], [4.01, 6.87, 24.77], [1.17, 7.51, 24.77], [0.37, 4.84, 24.77], [2.77, 8.01, 25.59], [5.54, 6.41, 26.79], [1.55, 9.11, 26.85], [4.34, 8.51, 26.83], [2.42, 6.39, 26.84], [2.78, 4.8, 27.94], [1.26, 5.26, 29.06], [4.0, 5.94, 28.98], [0.35, 8.02, 29.0], [2.77, 8.02, 29.26], [5.5, 6.41, 30.35], [4.39, 7.61, 31.16], [1.56, 6.84, 31.13], [2.36, 0.01, 31.12], [2.68, 4.85, 31.37], [3.99, 4.17, 52.37], [4.07, 5.77, 53.14], [0.46, 5.76, 50.59], [3.38, 4.16, 50.64], [1.43, 4.16, 49.6], [4.27, 5.76, 49.38], [5.18, 7.37, 48.33], [2.38, 5.76, 48.42], [5.17, 7.37, 46.39], [1.47, 4.16, 46.38], [2.39, 5.76, 46.39], [4.24, 5.76, 46.38], [5.17, 7.36, 44.4], [2.39, 5.76, 44.4], [1.47, 4.16, 43.28], [4.24, 5.76, 43.28], [0.54, 5.76, 42.17], [3.32, 4.16, 42.17], [0.54, 5.76, 40.18], [1.47, 4.16, 40.18], [3.32, 4.16, 40.18], [4.24, 5.76, 40.18], [0.47, 5.74, 38.2], [3.39, 4.15, 38.07], [1.47, 4.2, 37.19], [4.23, 5.7, 36.89], [5.32, 7.15, 35.86], [2.26, 5.93, 35.93], [1.38, 4.83, 33.62], [1.05, 6.46, 34.44], [3.99, 7.37, 52.37], [4.07, 8.97, 53.14], [0.46, 8.97, 50.59], [3.38, 7.37, 50.64], [1.43, 7.37, 49.6], [4.27, 8.97, 49.38], [5.18, 0.96, 48.33], [2.38, 8.97, 48.42], [5.17, 0.96, 46.39], [1.47, 7.37, 46.38], [2.39, 8.97, 46.39], [4.24, 8.97, 46.38], [5.17, 0.96, 44.4], [2.39, 8.97, 44.4], [1.47, 7.37, 43.28], [4.24, 8.97, 43.28], [0.54, 8.97, 42.17], [3.32, 7.37, 42.17], [0.54, 8.97, 40.18], [1.47, 7.36, 40.18], [3.32, 7.36, 40.18], [4.24, 8.97, 40.18], [0.48, 8.96, 38.23], [3.39, 7.34, 38.12], [1.46, 7.38, 37.28], [4.23, 8.9, 36.96], [5.31, 0.75, 35.94], [2.27, 9.1, 36.0], [0.93, 8.12, 33.64], [1.07, 0.03, 34.63], [3.99, 0.96, 52.37], [4.07, 2.57, 53.14], [0.46, 2.56, 50.59], [3.38, 0.96, 50.64], [1.43, 0.96, 49.6], [4.27, 2.56, 49.38], [5.18, 4.16, 48.33], [2.38, 2.56, 48.42], [5.17, 4.16, 46.39], [1.47, 0.96, 46.38], [2.39, 2.56, 46.39], [4.24, 2.56, 46.38], [5.17, 4.16, 44.4], [2.39, 2.56, 44.4], [1.47, 0.96, 43.28], [4.24, 2.56, 43.28], [0.54, 2.56, 42.17], [3.32, 0.96, 42.17], [0.54, 2.56, 40.18], [1.47, 0.96, 40.18], [3.32, 0.96, 40.18], [4.24, 2.56, 40.18], [0.46, 2.6, 38.2], [3.4, 0.97, 38.13], [1.47, 1.01, 37.34], [4.23, 2.5, 36.86], [5.33, 3.95, 35.76], [2.25, 2.65, 35.9], [0.93, 1.53, 33.62], [1.04, 3.18, 34.4]], "relaxed_positions_A": [[5.55, 3.21, 7.34], [3.93, 0.42, 7.37], [1.17, 1.2, 7.37], [3.22, 3.19, 7.37], [2.77, 1.6, 8.15], [2.77, 4.81, 9.28], [1.53, 2.73, 9.49], [4.36, 2.11, 9.49], [5.19, 4.77, 9.48], [0.0, 3.2, 10.63], [4.01, 3.71, 11.68], [1.22, 4.29, 11.67], [0.34, 1.61, 11.68], [2.77, 1.6, 11.78], [2.77, 4.81, 12.96], [4.31, 1.14, 13.78], [1.6, 0.5, 13.78], [2.41, 3.17, 13.78], [0.0, 3.2, 14.08], [2.77, 1.6, 15.78], [4.01, 3.67, 16.08], [1.17, 4.3, 16.08], [0.37, 1.64, 16.08], [0.0, 0.0, 16.9], [5.55, 3.2, 18.08], [4.32, 1.08, 18.2], [1.55, 0.52, 18.2], [2.45, 3.2, 18.2], [2.77, 1.6, 19.28], [1.23, 2.12, 20.35], [4.0, 2.68, 20.35], [3.1, 0.0, 20.35], [0.0, 0.0, 20.47], [5.55, 3.2, 21.66], [4.31, 4.34, 22.47], [1.6, 3.71, 22.47], [5.18, 1.57, 22.47], [2.77, 1.6, 22.77], [2.77, 4.81, 24.47], [1.24, 2.07, 24.77], [3.95, 2.7, 24.77], [3.14, 0.04, 24.77], [0.0, 3.2, 25.59], [2.78, 1.6, 26.79], [4.32, 4.29, 26.88], [1.55, 3.73, 26.89], [5.23, 1.6, 26.88], [5.55, 0.0, 27.95], [4.0, 0.5, 29.05], [1.18, 1.08, 29.08], [3.13, 3.23, 29.06], [0.0, 3.2, 29.27], [2.8, 1.6, 30.4], [1.64, 2.8, 31.19], [4.38, 2.0, 31.21], [5.08, 4.82, 31.19], [0.04, 9.59, 31.3], [2.77, 8.02, 7.34], [1.16, 5.23, 7.37], [3.95, 6.0, 7.37], [0.45, 8.0, 7.37], [5.55, 6.41, 8.15], [5.55, 0.0, 9.28], [4.31, 7.53, 9.49], [1.59, 6.92, 9.49], [2.42, 9.57, 9.48], [2.78, 8.01, 10.63], [1.23, 8.52, 11.68], [3.99, 9.1, 11.67], [3.11, 6.42, 11.68], [0.0, 6.41, 11.78], [5.55, 9.61, 12.96], [1.54, 5.94, 13.78], [4.38, 5.31, 13.78], [5.18, 7.97, 13.78], [2.77, 8.01, 14.08], [0.0, 6.41, 15.78], [1.24, 8.48, 16.08], [3.95, 9.11, 16.08], [3.14, 6.44, 16.08], [2.77, 4.81, 16.9], [2.77, 8.01, 18.08], [1.55, 5.89, 18.2], [4.32, 5.33, 18.2], [5.23, 8.01, 18.2], [0.0, 6.41, 19.28], [4.0, 6.93, 20.35], [1.23, 7.49, 20.35], [0.32, 4.81, 20.35], [2.77, 4.81, 20.47], [2.77, 8.01, 21.66], [1.54, 9.15, 22.47], [4.38, 8.51, 22.47], [2.41, 6.37, 22.47], [0.0, 6.41, 22.77], [0.0, 9.61, 24.47], [4.01, 6.87, 24.77], [1.17, 7.51, 24.77], [0.37, 4.84, 24.77], [2.77, 8.01, 25.59], [5.55, 6.41, 26.78], [1.54, 9.1, 26.89], [4.33, 8.53, 26.89], [2.44, 6.4, 26.88], [2.78, 4.8, 27.93], [1.25, 5.3, 29.08], [3.98, 5.91, 29.04], [0.34, 8.04, 29.08], [2.77, 8.02, 29.26], [5.52, 6.41, 30.39], [4.37, 7.57, 31.2], [1.56, 6.82, 31.21], [2.36, 0.01, 31.19], [2.74, 4.83, 31.23], [3.99, 4.17, 52.28], [4.07, 5.77, 53.05], [0.47, 5.76, 50.51], [3.38, 4.16, 50.55], [1.43, 4.16, 49.51], [4.27, 5.76, 49.3], [5.18, 7.36, 48.24], [2.38, 5.76, 48.33], [5.17, 7.36, 46.3], [1.47, 4.16, 46.3], [2.39, 5.76, 46.3], [4.24, 5.76, 46.3], [5.17, 7.36, 44.31], [2.39, 5.76, 44.31], [1.47, 4.16, 43.2], [4.24, 5.76, 43.2], [0.54, 5.76, 42.08], [3.32, 4.16, 42.08], [0.54, 5.76, 40.09], [1.47, 4.16, 40.09], [3.32, 4.16, 40.09], [4.24, 5.76, 40.09], [0.48, 5.73, 38.13], [3.37, 4.14, 38.01], [1.46, 4.2, 37.07], [4.23, 5.69, 36.81], [5.3, 7.17, 35.82], [2.27, 5.94, 35.86], [1.42, 4.82, 33.56], [1.12, 6.46, 34.27], [3.99, 7.37, 52.28], [4.07, 8.97, 53.05], [0.47, 8.97, 50.51], [3.38, 7.37, 50.55], [1.43, 7.36, 49.51], [4.27, 8.97, 49.3], [5.18, 0.96, 48.24], [2.38, 8.97, 48.33], [5.17, 0.96, 46.3], [1.47, 7.36, 46.3], [2.39, 8.97, 46.3], [4.24, 8.96, 46.3], [5.17, 0.95, 44.31], [2.39, 8.96, 44.31], [1.47, 7.36, 43.2], [4.24, 8.96, 43.2], [0.54, 8.96, 42.08], [3.32, 7.36, 42.08], [0.54, 8.96, 40.09], [1.47, 7.36, 40.09], [3.32, 7.36, 40.09], [4.24, 8.96, 40.09], [0.49, 8.96, 38.17], [3.37, 7.34, 38.08], [1.45, 7.39, 37.18], [4.23, 8.88, 36.87], [5.31, 0.75, 35.88], [2.28, 9.1, 35.94], [0.93, 8.12, 33.61], [1.09, 0.03, 34.53], [3.99, 0.96, 52.28], [4.07, 2.56, 53.05], [0.47, 2.56, 50.51], [3.38, 0.96, 50.55], [1.43, 0.96, 49.51], [4.27, 2.56, 49.3], [5.18, 4.16, 48.24], [2.38, 2.56, 48.33], [5.17, 4.16, 46.3], [1.47, 0.95, 46.3], [2.39, 2.56, 46.3], [4.24, 2.56, 46.3], [5.17, 4.16, 44.31], [2.39, 2.56, 44.31], [1.47, 0.95, 43.2], [4.24, 2.56, 43.2], [0.54, 2.56, 42.08], [3.32, 0.95, 42.08], [0.54, 2.56, 40.09], [1.47, 0.95, 40.09], [3.32, 0.95, 40.09], [4.24, 2.56, 40.09], [0.47, 2.61, 38.13], [3.4, 0.96, 38.07], [1.47, 1.02, 37.25], [4.23, 2.49, 36.77], [5.31, 3.96, 35.7], [2.26, 2.64, 35.83], [0.92, 1.52, 33.57], [1.07, 3.17, 34.24]], "largest_force_eV_per_A": 0.052}, "notes_on_the_results": {"warnings": ["The slab of InGaO₃ carries a field, by which its levels are put 0.16 eV lower at the interface than in its middle. The values are less sure for that.", "In the slab of InGaO₃, the elements' potentials have shifted from the bulk's by amounts that differ by 0.35 eV, and their mean places its edges.", "InGaO₃'s bare levels, and so the dipole, are those of its partly filled plane, and may be far from a real surface's. So may the line-up, where the crystals hardly bond.", "In r²SCAN's narrower gaps the two crystals' bands overlap, so charge that passes between them may make the offsets too small.", "The joined cell has rearranged, moving an atom of Ga in InGaO₃ by 1.6 Å, and another search could end elsewhere.", "Alone, the slab of InGaO₃ has rearranged, moving an atom of Ga by 1.5 Å, much as in the joined cell. Its bare levels are that slab's, and the work is measured against it."]}, "run_times": ["structure search with the learned potential PET-MAD and D3 (204 atoms): 720 s on 16 vCPUs (AMD EPYC).", "r²SCAN+rVV10 potentials and edges of a bulk crystal in our DFT code, 2 runs (10 to 19 atoms): 6 to 8 s each on 16 vCPUs (AMD EPYC).", "HSE06 band edges of a bulk crystal in our DFT code (19 atoms): 15 s on 60 vCPUs (AMD EPYC).", "HSE06 band edges of a bulk crystal in our DFT code (10 atoms): 8 s on 16 vCPUs (AMD EPYC).", "r²SCAN+rVV10 relaxation of a slab in our DFT code, 3 runs (90 to 204 atoms): 104 to 1,601 s each on 16 vCPUs (AMD EPYC, Intel Xeon).", "r²SCAN+rVV10 single point of a slab in our DFT code, 3 runs (90 to 204 atoms): 60 to 298 s each on 16 vCPUs (AMD EPYC, Intel Xeon)."]}